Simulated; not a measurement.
{"series": "Diffusion of S in place of Al, with one Al vacancy, along grain boundaries of CuAl2 (θ phase)", "what_changes": "the boundary", "about": "These values are gathered from the members' own records, and the series may have further members that aren't given here. A pair of members is compared in the methods that have both. The methods disagree on it if two put it in opposite orders, each by more than any stated margin, and it's otherwise too close to tell if one is within that margin. Signs are counted likewise. A percentage is null where the mean size is within the margin. Agreement between methods doesn't show that they're right.", "quantities": [{"quantity": "migration barrier in the easiest direction, in eV", "methods_and_checks": ["r²SCAN forms and saddles in the DFT code, from a learned potential's search, with the other methods as single points on those structures, scaled to their own lattices. They're at 0 K, with one defect in a small periodic cell. Each migration barrier counts from the lowest state in its own cell, so a boundary that binds the mover can have a higher one than the crystal and still carry more. A migration barrier leaves out the cost of forming the defect. Antisites weren't sought beside a guest, while one of the host's own defects stands for any small group that was found with that atom less or more. Too few measurements could be compared to pass or fail our migration barriers in conducting compounds. The mean error of r²SCAN was 1.56 eV for 3 loosely measured activation energies of guests in films of TiN (205% of their size, with all of ours too high). Such measurements disagree widely, and a film may have open gaps between its grains."], "members": [{"member": "(101)[010] symmetric tilt boundary", "note": "For S in place of Al, with one Al vacancy, at the boundary: its route along [010] passes a form with an atom on another element's site, and such routes weren't sought systematically. ", "r²SCAN": 1.37, "PBEsol": 1.34, "RPBE": 1.25}, {"member": "(112)[1-10] symmetric tilt boundary", "note": "At the boundary its lowest form is Cu on Al and an empty site of Cu, which in r²SCAN is 0.63 eV under the lowest listed one with no antisite. For S in place of Al, with one Al vacancy, at the boundary: its lowest form has an atom on another element's site, and might come apart. Such forms weren't sought systematically, so other cells may have one that was missed. In r²SCAN, at the relaxations' settings, it lies 0.17 eV under the lowest relaxed form with none, from which its barriers would be that much lower. The relaxed hops of its routes don't pass that form, so its barriers assume equilibrium between the forms, and leaving it may take more. For S in place of Al, with one Al vacancy, at the boundary: its route along [1-10] passes a form with an atom on another element's site, and such routes weren't sought systematically. At the boundary a lone Al vacancy's lowest form has antisites in r²SCAN. Those weren't sought systematically beside the guest, so the pair may be only metastable, and its values don't compare with that vacancy's.", "r²SCAN": 1.47, "PBEsol": 1.25, "RPBE": 1.24}, {"member": "Σ5 (310)[001] symmetric tilt boundary", "r²SCAN": 1.51, "PBEsol": 1.53, "RPBE": 1.26}, {"member": "(211) twin boundary", "note": "At the boundary a lone Al vacancy's lowest form has antisites in r²SCAN. Those weren't sought systematically beside the guest, so the pair may be only metastable, and its values don't compare with that vacancy's.", "r²SCAN": 0.92, "PBEsol": 0.69, "RPBE": 0.71}], "agreement": {"margin": 0.05, "all methods": {"on_each_member's_sign": {"agree": 4, "disagree": 0}, "on_each_pair's_order": {"agree": 3, "disagree": 1, "too_close_to_tell": 2}}, "PBEsol against r²SCAN": {"on_each_member's_sign": {"agree": 4, "disagree": 0}, "on_each_pair's_order": {"agree": 4, "disagree": 1, "too_close_to_tell": 1}, "mean_difference": -0.115, "mean_absolute_difference_as_percent_of_the_mean_size": 9.5, "mean_absolute_difference_in_changes_between_members_as_percent_of_their_mean_size": 50.3}, "RPBE against r²SCAN": {"on_each_member's_sign": {"agree": 4, "disagree": 0}, "on_each_pair's_order": {"agree": 3, "disagree": 0, "too_close_to_tell": 3}, "mean_difference": -0.203, "mean_absolute_difference_as_percent_of_the_mean_size": 15.4, "mean_absolute_difference_in_changes_between_members_as_percent_of_their_mean_size": 21.9}}}, {"quantity": "segregation energy of the lowest state, in eV (negative where it's bound)", "methods_and_checks": ["r²SCAN forms and saddles in the DFT code, from a learned potential's search, with the other methods as single points on those structures, scaled to their own lattices. They're at 0 K, with one defect in a small periodic cell. Each migration barrier counts from the lowest state in its own cell, so a boundary that binds the mover can have a higher one than the crystal and still carry more. A migration barrier leaves out the cost of forming the defect. Antisites weren't sought beside a guest, while one of the host's own defects stands for any small group that was found with that atom less or more. Too few measurements could be compared to pass or fail our migration barriers in conducting compounds. The mean error of r²SCAN was 1.56 eV for 3 loosely measured activation energies of guests in films of TiN (205% of their size, with all of ours too high). Such measurements disagree widely, and a film may have open gaps between its grains. "], "members": [{"member": "(101)[010] symmetric tilt boundary", "note": "For S in place of Al, with one Al vacancy, at the boundary: its route along [010] passes a form with an atom on another element's site, and such routes weren't sought systematically. ", "r²SCAN": -0.75, "PBEsol": -0.7, "RPBE": -0.77}, {"member": "(112)[1-10] symmetric tilt boundary", "note": "At the boundary its lowest form is Cu on Al and an empty site of Cu, which in r²SCAN is 0.63 eV under the lowest listed one with no antisite. For S in place of Al, with one Al vacancy, at the boundary: its lowest form has an atom on another element's site, and might come apart. Such forms weren't sought systematically, so other cells may have one that was missed. In r²SCAN, at the relaxations' settings, it lies 0.17 eV under the lowest relaxed form with none, from which its barriers would be that much lower. The relaxed hops of its routes don't pass that form, so its barriers assume equilibrium between the forms, and leaving it may take more. For S in place of Al, with one Al vacancy, at the boundary: its route along [1-10] passes a form with an atom on another element's site, and such routes weren't sought systematically. At the boundary a lone Al vacancy's lowest form has antisites in r²SCAN. Those weren't sought systematically beside the guest, so the pair may be only metastable, and its values don't compare with that vacancy's.", "r²SCAN": -0.98, "PBEsol": -1.1, "RPBE": -0.99}, {"member": "Σ5 (310)[001] symmetric tilt boundary", "r²SCAN": -1.62, "PBEsol": -1.54, "RPBE": -1.41}, {"member": "(211) twin boundary", "note": "At the boundary a lone Al vacancy's lowest form has antisites in r²SCAN. Those weren't sought systematically beside the guest, so the pair may be only metastable, and its values don't compare with that vacancy's.", "r²SCAN": -0.58, "PBEsol": -0.57, "RPBE": -0.51}], "agreement": {"margin": 0.05, "all methods": {"on_each_member's_sign": {"agree": 4, "disagree": 0}, "on_each_pair's_order": {"agree": 6, "disagree": 0}}, "PBEsol against r²SCAN": {"on_each_member's_sign": {"agree": 4, "disagree": 0}, "on_each_pair's_order": {"agree": 6, "disagree": 0}, "mean_difference": 0.005, "mean_absolute_difference_as_percent_of_the_mean_size": 6.6, "mean_absolute_difference_in_changes_between_members_as_percent_of_their_mean_size": 19.1}, "RPBE against r²SCAN": {"on_each_member's_sign": {"agree": 4, "disagree": 0}, "on_each_pair's_order": {"agree": 6, "disagree": 0}, "mean_difference": 0.0625, "mean_absolute_difference_as_percent_of_the_mean_size": 7.9, "mean_absolute_difference_in_changes_between_members_as_percent_of_their_mean_size": 23.0}}}, {"quantity": "migration barrier in the easiest direction less the perfect crystal's, in eV", "methods_and_checks": ["r²SCAN forms and saddles in the DFT code, from a learned potential's search, with the other methods as single points on those structures, scaled to their own lattices. They're at 0 K, with one defect in a small periodic cell. Each migration barrier counts from the lowest state in its own cell, so a boundary that binds the mover can have a higher one than the crystal and still carry more. A migration barrier leaves out the cost of forming the defect. Antisites weren't sought beside a guest, while one of the host's own defects stands for any small group that was found with that atom less or more. Too few measurements could be compared to pass or fail our migration barriers in conducting compounds. The mean error of r²SCAN was 1.56 eV for 3 loosely measured activation energies of guests in films of TiN (205% of their size, with all of ours too high). Such measurements disagree widely, and a film may have open gaps between its grains."], "members": [{"member": "(101)[010] symmetric tilt boundary", "note": "For S in place of Al, with one Al vacancy, at the boundary: its route along [010] passes a form with an atom on another element's site, and such routes weren't sought systematically. ", "r²SCAN": 0.47, "PBEsol": 0.48, "RPBE": 0.45}, {"member": "(112)[1-10] symmetric tilt boundary", "note": "At the boundary its lowest form is Cu on Al and an empty site of Cu, which in r²SCAN is 0.63 eV under the lowest listed one with no antisite. For S in place of Al, with one Al vacancy, at the boundary: its lowest form has an atom on another element's site, and might come apart. Such forms weren't sought systematically, so other cells may have one that was missed. In r²SCAN, at the relaxations' settings, it lies 0.17 eV under the lowest relaxed form with none, from which its barriers would be that much lower. The relaxed hops of its routes don't pass that form, so its barriers assume equilibrium between the forms, and leaving it may take more. For S in place of Al, with one Al vacancy, at the boundary: its route along [1-10] passes a form with an atom on another element's site, and such routes weren't sought systematically. At the boundary a lone Al vacancy's lowest form has antisites in r²SCAN. Those weren't sought systematically beside the guest, so the pair may be only metastable, and its values don't compare with that vacancy's.", "r²SCAN": 0.57, "PBEsol": 0.39, "RPBE": 0.44}, {"member": "Σ5 (310)[001] symmetric tilt boundary", "r²SCAN": 0.61, "PBEsol": 0.67, "RPBE": 0.46}, {"member": "(211) twin boundary", "note": "At the boundary a lone Al vacancy's lowest form has antisites in r²SCAN. Those weren't sought systematically beside the guest, so the pair may be only metastable, and its values don't compare with that vacancy's.", "r²SCAN": 0.02, "PBEsol": -0.17, "RPBE": -0.09}], "agreement": {"margin": 0.05, "all methods": {"on_each_member's_sign": {"agree": 3, "disagree": 0, "too_close_to_tell": 1}, "on_each_pair's_order": {"agree": 3, "disagree": 1, "too_close_to_tell": 2}}, "PBEsol against r²SCAN": {"on_each_member's_sign": {"agree": 3, "disagree": 0, "too_close_to_tell": 1}, "on_each_pair's_order": {"agree": 4, "disagree": 1, "too_close_to_tell": 1}, "mean_difference": -0.075, "mean_absolute_difference_as_percent_of_the_mean_size": 26.3, "mean_absolute_difference_in_changes_between_members_as_percent_of_their_mean_size": 50.3}, "RPBE against r²SCAN": {"on_each_member's_sign": {"agree": 3, "disagree": 0, "too_close_to_tell": 1}, "on_each_pair's_order": {"agree": 3, "disagree": 0, "too_close_to_tell": 3}, "mean_difference": -0.102, "mean_absolute_difference_as_percent_of_the_mean_size": 24.6, "mean_absolute_difference_in_changes_between_members_as_percent_of_their_mean_size": 21.9}}}, {"quantity": "activation energy of that mover's dilute flux in the easiest direction less the perfect crystal's, in eV (with the segregation energy counted)", "methods_and_checks": ["r²SCAN forms and saddles in the DFT code, from a learned potential's search, with the other methods as single points on those structures, scaled to their own lattices. They're at 0 K, with one defect in a small periodic cell. Each migration barrier counts from the lowest state in its own cell, so a boundary that binds the mover can have a higher one than the crystal and still carry more. A migration barrier leaves out the cost of forming the defect. Antisites weren't sought beside a guest, while one of the host's own defects stands for any small group that was found with that atom less or more. Too few measurements could be compared to pass or fail our migration barriers in conducting compounds. The mean error of r²SCAN was 1.56 eV for 3 loosely measured activation energies of guests in films of TiN (205% of their size, with all of ours too high). Such measurements disagree widely, and a film may have open gaps between its grains. "], "members": [{"member": "(101)[010] symmetric tilt boundary", "note": "For S in place of Al, with one Al vacancy, at the boundary: its route along [010] passes a form with an atom on another element's site, and such routes weren't sought systematically. ", "r²SCAN": -0.28, "PBEsol": -0.23, "RPBE": -0.32}, {"member": "(112)[1-10] symmetric tilt boundary", "note": "At the boundary its lowest form is Cu on Al and an empty site of Cu, which in r²SCAN is 0.63 eV under the lowest listed one with no antisite. For S in place of Al, with one Al vacancy, at the boundary: its lowest form has an atom on another element's site, and might come apart. Such forms weren't sought systematically, so other cells may have one that was missed. In r²SCAN, at the relaxations' settings, it lies 0.17 eV under the lowest relaxed form with none, from which its barriers would be that much lower. The relaxed hops of its routes don't pass that form, so its barriers assume equilibrium between the forms, and leaving it may take more. For S in place of Al, with one Al vacancy, at the boundary: its route along [1-10] passes a form with an atom on another element's site, and such routes weren't sought systematically. At the boundary a lone Al vacancy's lowest form has antisites in r²SCAN. Those weren't sought systematically beside the guest, so the pair may be only metastable, and its values don't compare with that vacancy's.", "r²SCAN": -0.41, "PBEsol": -0.71, "RPBE": -0.55}, {"member": "Σ5 (310)[001] symmetric tilt boundary", "r²SCAN": -1.01, "PBEsol": -0.87, "RPBE": -0.95}, {"member": "(211) twin boundary", "note": "At the boundary a lone Al vacancy's lowest form has antisites in r²SCAN. Those weren't sought systematically beside the guest, so the pair may be only metastable, and its values don't compare with that vacancy's.", "r²SCAN": -0.55, "PBEsol": -0.74, "RPBE": -0.6}], "agreement": {"margin": 0.05, "all methods": {"on_each_member's_sign": {"agree": 4, "disagree": 0}, "on_each_pair's_order": {"agree": 5, "disagree": 0, "too_close_to_tell": 1}}, "PBEsol against r²SCAN": {"on_each_member's_sign": {"agree": 4, "disagree": 0}, "on_each_pair's_order": {"agree": 5, "disagree": 0, "too_close_to_tell": 1}, "mean_difference": -0.075, "mean_absolute_difference_as_percent_of_the_mean_size": 30.2, "mean_absolute_difference_in_changes_between_members_as_percent_of_their_mean_size": 67.0}, "RPBE against r²SCAN": {"on_each_member's_sign": {"agree": 4, "disagree": 0}, "on_each_pair's_order": {"agree": 5, "disagree": 0, "too_close_to_tell": 1}, "mean_difference": -0.0425, "mean_absolute_difference_as_percent_of_the_mean_size": 12.9, "mean_absolute_difference_in_changes_between_members_as_percent_of_their_mean_size": 26.2}}}]}